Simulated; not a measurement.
{"series": "Adsorption of compounds of C on bare bixbyite Y₂O₃(111)", "what_changes": "the ligands", "about": "These values are gathered from the members' own records, and the series may have further members that aren't given here. A pair of members is compared in the methods that have both. The methods disagree on it if two put it in opposite orders, each by more than any stated margin, and it's otherwise too close to tell if one is within that margin. Signs are counted likewise. A percentage is null where the mean size is within the margin. Agreement between methods doesn't show that they're right.", "quantities": [{"quantity": "adsorption energy, in eV", "methods_and_checks": ["Plane-wave PAW DFT, with one adsorbate in a periodic slab's cell. A learned potential proposed the poses, r²SCAN+rVV10 relaxed the best, and the other functionals took its lowest structure, which they relaxed again on metals and left as it was elsewhere, so another form may be lower in them. Each value is for the lowest structure found in which the adsorbate stays whole, counted from the clean slab and the free adsorbate, and is negative for binding. A member that reacted in every start, or in effect in its lowest structure, is missing. Reactions weren't searched for and no barrier was calculated, so a member with no remark on a lower product may be only metastable too. Members can also differ in their cell, as each one's coverage shows, and unlike surfaces in their slab's thickness and in how fully they're ended."], "members": [{"member": "CH4", "note": "0.5 per nm²; C partly bonded to the surface's Y at 3.21 Å", "r²SCAN+rVV10": -0.34, "rev-vdW-DF2": -0.27, "RPBE-D3": -0.34, "HSE06-D3": -0.37, "ωB97M-V": -0.35}, {"member": "CHF3", "note": "0.5 per nm²; F bonded to the surface's Y at 2.61 Å; its class is unchecked against measurements", "r²SCAN+rVV10": -0.77, "rev-vdW-DF2": -0.62, "RPBE-D3": -0.49, "HSE06-D3": -0.67, "ωB97M-V": -0.78}, {"member": "CF4", "note": "0.5 per nm²; F bonded to the surface's Y at 2.78 Å; its class is unchecked against measurements", "r²SCAN+rVV10": -0.42, "rev-vdW-DF2": -0.28, "RPBE-D3": -0.14, "HSE06-D3": -0.32, "ωB97M-V": -0.4}], "agreement": {"margin": 0.05, "all methods": {"on_each_member's_sign": {"agree": 3, "disagree": 0}, "on_each_pair's_order": {"agree": 2, "disagree": 1}}, "rev-vdW-DF2 against r²SCAN+rVV10": {"on_each_member's_sign": {"agree": 3, "disagree": 0}, "on_each_pair's_order": {"agree": 2, "disagree": 0, "too_close_to_tell": 1}, "mean_difference": 0.12, "mean_absolute_difference_as_percent_of_the_mean_size": 23.5, "mean_absolute_difference_in_changes_between_members_as_percent_of_their_mean_size": 18.6}, "RPBE-D3 against r²SCAN+rVV10": {"on_each_member's_sign": {"agree": 3, "disagree": 0}, "on_each_pair's_order": {"agree": 2, "disagree": 1}, "mean_difference": 0.187, "mean_absolute_difference_as_percent_of_the_mean_size": 36.6, "mean_absolute_difference_in_changes_between_members_as_percent_of_their_mean_size": 65.1}, "HSE06-D3 against r²SCAN+rVV10": {"on_each_member's_sign": {"agree": 3, "disagree": 0}, "on_each_pair's_order": {"agree": 2, "disagree": 0, "too_close_to_tell": 1}, "mean_difference": 0.0567, "mean_absolute_difference_as_percent_of_the_mean_size": 15.0, "mean_absolute_difference_in_changes_between_members_as_percent_of_their_mean_size": 30.2}, "ωB97M-V against r²SCAN+rVV10": {"on_each_member's_sign": {"agree": 3, "disagree": 0}, "on_each_pair's_order": {"agree": 2, "disagree": 0, "too_close_to_tell": 1}, "mean_difference": 0.0, "mean_absolute_difference_as_percent_of_the_mean_size": 2.6, "mean_absolute_difference_in_changes_between_members_as_percent_of_their_mean_size": 7.0}}}]}